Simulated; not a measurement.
{"formula": "Ba3YPd2O9", "space_group": "P6_3/mmc", "property": "Bader charges", "method": {"name": "r²SCAN, with Bader's analysis of the density", "program": "our DFT code", "known_error": "In our tests on over 100 crystals, our DFT code's and VASP's mean charges of an element differed by 0.01 e in the median, and by about 0.3 e at most, in perchlorates, where our DFT code's match a calculation with all the electrons."}, "notes": ["Sites are numbered by element in the order of the structure's list, and are given only where an element's atoms differ by 0.05 e or more.", "A Bader charge is not an oxidation state: in a salt it's usually smaller, and in an alloy it also counts how the atoms share the space.", "Our own script averages the atoms' charges, and gives any maximum of the density on a bond between two like atoms of a non-metal or metalloid to those atoms.", "Electrons between the atoms, as in an electride, count as an atom's unless the density has a maximum there.", "The remaining notes are on the crystal's structure and ground state.", "Without a U, r²SCAN can turn an insulating oxide or halide with moments into a metal.", "r²SCAN can give a metal moments that are too large, or that the real one lacks, and can choose the wrong order."], "caution": "The crystal's structure or ground state is in some doubt; see the notes after the results.", "values": {"mean_charges_e": {"Ba": 1.61, "Y": 2.18, "Pd": 1.54, "O": -1.12}, "charges_of_unlike_sites_e": {"O1": -1.01, "O2": -1.18}, "mean_basin_volumes_Å3": {"Ba": 23.1, "Y": 11.4, "Pd": 10.3, "O": 13.2}}, "structure": {"cell": {"a": 5.876, "c": 14.743}, "sites": [["Ba", "2b", 0, 0, 0.25], ["Ba", "4f", "1/3", "2/3", 0.0914], ["Y", "2a", 0, 0, 0], ["Pd", "4f", "1/3", "2/3", 0.6598], ["O", "6h", 0.5166, 0.0332, 0.25], ["O", "12k", 0.1747, 0.3494, 0.5859]], "relaxed_in": "r²SCAN", "starting_structure": "a guess, made by putting other elements into another crystal's structure, and relaxing or resizing it with learned potentials"}, "ground_state": {"method": "r²SCAN", "program": "our DFT code", "energy_above_hull_meV_per_atom": 1, "magnetic_order": "ferromagnetic", "kind_of_order_is_decided_in_this_method": false}, "notes_on_the_results": {"notes": ["The remaining notes are on the crystal's structure and ground state.", "The magnetic order is undecided, since a rougher run with opposed spins, which are slight within the atomic spheres, ended near or below parallel spins and wasn't followed up.", "The Pd ions lie on a symmetry axis and, by a rough count from the net moment, may have their d level partly filled. Uniform strains that split it led to no clearly lower state, but no run started from a Jahn–Teller distortion that alternates from ion to ion. So r²SCAN could have missed a gap that needs such a distortion, or an order of the orbitals or charges.", "The ground state's Fermi level lies about 0.2 eV below a gap of about 2.0 eV, with 2 holes between them for every 30 atoms."]}, "run_times": {"this_property": ["Our DFT code, r²SCAN single point with Bader charges (30 atoms, 324 k-points, spin-polarised): 70 s on 16 vCPUs (AMD EPYC)."]}}